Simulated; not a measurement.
{"material": "amorphous As₄₇S₄₁.₃Se₁₁.₇", "family": "chalcogenide glasses", "design": {"Ge": 0, "As": 47, "Sb": 0, "Si": 0, "Ga": 0, "chalcogens": {"S": 78, "Se": 22}}, "nominal_atomic_percent": {"As": 47, "S": 41.34, "Se": 11.66}, "method": "One small cell of this glass, which a learned potential quenched from the melt. r²SCAN-D3 in the DFT code relaxed the atoms without spin, in a cell whose volume the potential had set, and HSE06 was run on the result. A gap lies between a cell's highest filled and lowest empty levels at Γ. The gap without tail states leaves about four orbitals per hundred atoms out of each band. The formation energy is from the elements' crystals, with no correction. The quench is many orders of magnitude faster than any real melt's, and the glass has no hydrogen or pores, so a deposited film may be denser or lighter. This composition may crystallise or unmix when it is really melted. In tests r²SCAN-D3 lowered the potential's resting cells by 20 to 75 meV/atom, so the potential's structures are approximate.", "check_against_measurements": "None of these values has been checked against measurements.", "atoms_in_the_cell": {"As": 38, "S": 34, "Se": 10}, "shows_crystalline_order": false, "formation_energy_ev_per_atom": -0.036, "r2scan_gap_ev": 0.707, "r2scan_gap_without_tail_states_ev": 1.889, "hse06_gap_ev": 1.058, "hse06_gap_without_tail_states_ev": 2.433, "relaxation": {"converged": true, "steps": 19, "energy_change_ev": -2.03, "largest_force_left_ev_per_angstrom": 0.054}, "structure_from_the_learned_potential": {"cubic_cell_side_angstrom": 13.211, "positions_angstrom": {"As": [[9.011, 1.278, 11.958], [4.206, 10.609, 2.118], [1.211, 9.006, 2.662], [4.68, 8.308, 7.378], [12.863, 3.147, 5.567], [5.386, 10.837, 10.134], [12.644, 0.011, 7.234], [2.618, 5.214, 7.043], [8.939, 7.069, 7.6], [0.12, 2.723, 0.434], [10.57, 9.008, 9.317], [1.739, 2.224, 3.141], [4.214, 7.423, 0.053], [10.438, 1.097, 9.91], [4.938, 0.746, 2.646], [11.48, 6.014, 11.935], [3.431, 12.922, 8.577], [6.913, 0.803, 10.671], [3.606, 4.447, 1.232], [9.204, 4.423, 0.978], [11.876, 0.12, 4.829], [2.809, 7.844, 9.891], [10.242, 2.561, 2.384], [7.533, 10.382, 3.642], [8.955, 3.744, 11.767], [12.151, 11.74, 10.678], [12.608, 7.022, 5.592], [3.416, 2.131, 11.129], [11.32, 11.44, 13.029], [1.096, 4.518, 10.489], [11.105, 4.203, 6.944], [7.774, 4.231, 6.16], [8.295, 9.384, 0.403], [6.972, 0.987, 5.413], [6.93, 2.18, 3.219], [6.278, 6.809, 1.323], [0.613, 11.125, 0.331], [9.542, 11.19, 6.454]], "S": [[7.726, 7.304, 12.861], [8.325, 8.694, 9.097], [11.115, 5.567, 0.927], [9.507, 2.731, 6.311], [0.977, 5.084, 5.376], [6.904, 11.885, 11.469], [5.889, 4.612, 0.97], [3.544, 12.081, 10.676], [8.847, 8.866, 2.542], [0.361, 3.853, 2.372], [10.762, 5.739, 5.296], [11.094, 3.925, 11.089], [4.579, 9.66, 0.081], [0.817, 8.884, 0.401], [8.583, 1.02, 2.232], [5.813, 12.156, 1.575], [0.519, 11.204, 2.582], [0.539, 12.328, 5.521], [10.429, 11.606, 4.409], [0.556, 5.881, 12.178], [8.004, 9.672, 5.733], [3.171, 6.6, 1.918], [12.495, 0.764, 10.834], [6.156, 2.719, 6.634], [4.751, 6.93, 9.177], [7.864, 5.161, 8.258], [2.853, 9.372, 8.233], [10.851, 6.78, 8.821], [3.302, 4.424, 10.983], [1.79, 1.309, 1.045], [10.109, 12.049, 9.74], [4.02, 1.882, 8.957], [11.531, 1.403, 0.95], [3.651, 3.51, 3.31]], "Se": [[5.609, 12.011, 8.021], [12.418, 7.818, 3.346], [10.517, 9.239, 12.633], [11.364, 9.744, 7.133], [3.56, 6.96, 5.718], [0.652, 2.108, 7.452], [5.577, 2.008, 12.264], [5.409, 9.194, 3.67], [4.866, 13.144, 4.913], [1.131, 6.393, 8.69]]}}, "structure_relaxed_by_dft": {"cubic_cell_side_angstrom": 13.211, "positions_angstrom": {"As": [[8.74, 1.201, 12.095], [4.475, 10.869, 1.929], [1.409, 9.286, 3.004], [4.531, 8.085, 7.019], [12.984, 3.059, 5.644], [5.221, 10.896, 9.907], [12.374, 0.038, 7.419], [2.993, 4.523, 6.575], [8.838, 7.006, 7.561], [0.097, 2.784, 0.526], [10.551, 8.812, 9.321], [2.001, 2.56, 3.144], [4.771, 7.6, 13.095], [10.231, 0.751, 10.102], [5.027, 0.918, 2.351], [11.404, 5.824, 12.02], [2.994, 12.804, 8.483], [6.752, 1.044, 10.52], [3.725, 4.642, 0.935], [9.162, 4.335, 1.135], [11.829, 0.188, 4.995], [2.583, 7.974, 9.543], [10.324, 2.598, 2.534], [7.608, 10.391, 3.749], [8.915, 3.68, 11.895], [12.171, 11.486, 10.885], [12.658, 7.038, 5.548], [3.108, 2.058, 11.016], [11.55, 11.349, 0.073], [0.955, 4.615, 10.426], [11.052, 4.316, 6.6], [7.593, 4.281, 6.13], [8.82, 9.317, 0.796], [6.686, 1.014, 5.357], [6.977, 2.288, 3.221], [6.554, 6.826, 1.403], [0.795, 11.385, 0.638], [9.491, 11.277, 6.642]], "S": [[8.154, 7.352, 13.061], [8.295, 8.591, 9.136], [11.155, 5.374, 1.035], [9.439, 2.849, 6.042], [1.125, 4.888, 5.352], [6.853, 12.022, 10.948], [5.974, 4.812, 0.459], [3.233, 11.871, 10.541], [8.948, 8.705, 2.99], [0.425, 4.032, 2.392], [10.839, 5.864, 4.934], [11.081, 3.688, 11.249], [4.856, 9.834, 13.143], [1.293, 9.166, 0.739], [8.698, 0.996, 2.558], [6.167, 12.306, 1.574], [0.599, 11.432, 2.874], [0.509, 12.487, 5.812], [10.419, 11.649, 4.629], [0.461, 5.865, 12.256], [7.748, 9.934, 5.951], [3.28, 6.82, 1.447], [12.352, 0.562, 10.943], [6.141, 2.719, 6.795], [4.57, 7.019, 9.012], [7.679, 5.169, 8.22], [2.478, 9.009, 7.534], [10.78, 6.621, 8.706], [3.168, 4.348, 10.827], [1.944, 1.515, 1.107], [10.018, 11.665, 10.189], [3.734, 1.729, 8.892], [11.59, 1.361, 1.135], [3.888, 3.837, 3.057]], "Se": [[5.089, 11.898, 7.695], [12.719, 7.823, 3.289], [11.128, 9.007, 0.164], [11.207, 9.651, 7.128], [4.149, 6.257, 5.46], [0.076, 2.24, 7.896], [5.239, 1.835, 12.216], [5.412, 9.359, 3.585], [4.471, 0.34, 4.664], [0.937, 6.364, 8.793]]}}, "run_times": ["a learned potential's quench at 0.5 K/ps in LAMMPS, 4 melts to a run, 4 runs (399 to 401 atoms): 5,208 to 6,816 s each on 4 vCPUs (AMD EPYC).", "a learned potential's quench of 6 small cells in LAMMPS (80 atoms): 192 s on 4 vCPUs (AMD EPYC).", "r²SCAN-D3 relaxation, 6 runs (80 to 82 atoms): 123 to 288 s each on 16 vCPUs (AMD EPYC, Intel Xeon).", "r²SCAN-D3 single point, 6 runs (80 to 82 atoms): 14 to 22 s each on 16 vCPUs (Intel Xeon).", "HSE06 single point, 6 runs (80 to 82 atoms): 34 to 55 s each on 16 vCPUs (Intel Xeon)."]}